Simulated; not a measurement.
{"material": "amorphous Sb₂₃As₁₂Se₆₅", "family": "chalcogenide glasses", "design": {"Ge": 0, "As": 12, "Sb": 23, "Si": 0, "Ga": 0, "chalcogens": {"Se": 100}}, "nominal_atomic_percent": {"Sb": 23, "As": 12, "Se": 65.0}, "method": "One small cell of this glass. Two learned potentials were used, both NEPs fitted to r²SCAN-D3. The second is the first, fitted further with 1,739 structures of Sb with S, Se or Te. The second quenched this cell from the melt, at the density of its own larger glasses. The first's quench, which is also among the runs, only gave the glass's own record its density. r²SCAN-D3 in the DFT code relaxed the atoms without spin, with the volume held, and HSE06 was run on the result. A gap lies between a cell's highest filled and lowest empty levels at Γ. The gap without tail states leaves about four orbitals per hundred atoms out of each band. The formation energy is from the elements' crystals, with no correction. The quench is many orders of magnitude faster than any real melt's, and the glass has no hydrogen or pores, so a deposited film may be denser or lighter. This composition may crystallise or unmix when it is really melted. The potentials' structures are approximate, which can leave the gaps a little too narrow, and the second's haven't been compared with measurements. No glass with Sb and without Ge was compared with measurements.", "check_against_measurements": "None of these values has been checked against measurements.", "atoms_in_the_cell": {"As": 10, "Sb": 18, "Se": 52}, "shows_crystalline_order": false, "formation_energy_ev_per_atom": -0.099, "r2scan_gap_ev": null, "r2scan_gap_without_tail_states_ev": 1.433, "hse06_gap_ev": null, "hse06_gap_without_tail_states_ev": 1.855, "relaxation": {"converged": true, "largest_force_left_ev_per_angstrom": 0.039}, "structure_from_the_learned_potential": {"cubic_cell_side_angstrom": 13.386, "positions_angstrom": {"As": [[4.318, 12.694, 5.272], [0.913, 9.776, 1.462], [1.605, 6.963, 7.347], [12.608, 8.923, 9.451], [2.68, 13.23, 7.95], [4.213, 8.756, 3.349], [13.173, 5.315, 1.247], [7.972, 0.293, 4.552], [12.127, 3.09, 9.275], [12.392, 2.972, 11.781]], "Sb": [[3.253, 3.829, 2.019], [2.618, 2.471, 10.43], [9.038, 2.816, 7.609], [9.089, 9.677, 8.729], [7.104, 9.98, 5.464], [11.451, 5.843, 6.455], [6.134, 12.478, 8.722], [8.723, 13.323, 11.56], [0.618, 10.098, 5.074], [3.465, 0.132, 1.516], [6.573, 3.997, 12.356], [7.115, 7.202, 0.204], [7.759, 11.01, 0.918], [9.726, 5.737, 3.074], [4.743, 6.196, 9.478], [10.992, 9.21, 12.581], [10.465, 1.198, 1.551], [4.112, 3.353, 6.413]], "Se": [[10.171, 12.072, 0.701], [0.403, 4.885, 12.248], [4.63, 10.789, 6.734], [0.58, 11.801, 0.105], [11.891, 10.847, 10.676], [2.677, 10.019, 11.595], [6.295, 4.049, 4.994], [6.044, 10.002, 10.068], [7.217, 1.293, 9.904], [5.141, 3.684, 8.842], [8.285, 9.77, 12.051], [6.233, 12.232, 3.603], [0.559, 1.198, 11.515], [9.325, 7.814, 1.508], [13.362, 12.445, 5.995], [10.711, 3.457, 5.666], [3.783, 9.629, 9.576], [7.495, 5.038, 6.697], [6.731, 4.891, 1.441], [8.149, 5.921, 11.557], [0.831, 0.146, 1.676], [8.428, 11.917, 7.484], [10.174, 4.513, 9.307], [11.015, 7.491, 10.565], [4.394, 10.093, 13.258], [9.368, 2.149, 12.726], [5.512, 1.002, 6.689], [1.712, 2.039, 7.848], [6.582, 12.919, 13.016], [3.869, 8.101, 1.056], [3.726, 1.739, 3.569], [12.497, 10.202, 2.963], [2.603, 11.154, 3.688], [6.52, 8.071, 3.676], [3.789, 6.678, 6.293], [11.374, 9.301, 7.401], [7.788, 8.119, 7.168], [3.766, 2.265, 13.34], [0.709, 3.35, 2.302], [11.9, 6.775, 4.044], [10.925, 1.099, 8.876], [2.984, 6.787, 4.054], [0.62, 11.984, 8.226], [0.508, 4.954, 6.647], [3.532, 13.379, 10.204], [10.059, 12.413, 4.423], [0.076, 8.175, 13.256], [10.925, 4.45, 1.146], [2.136, 6.157, 9.546], [9.426, 10.187, 4.125], [4.469, 5.539, 12.011], [8.2, 1.81, 2.676]]}}, "structure_relaxed_by_dft": {"cubic_cell_side_angstrom": 13.386, "positions_angstrom": {"As": [[4.24, 12.708, 5.501], [0.872, 10.041, 1.533], [1.495, 7.042, 7.567], [12.906, 9.165, 9.2], [2.506, 0.205, 8.007], [3.982, 8.265, 3.809], [12.949, 5.197, 1.407], [7.702, 0.604, 4.128], [12.067, 3.132, 9.291], [12.362, 2.993, 11.821]], "Sb": [[3.192, 3.896, 1.819], [2.421, 2.582, 10.7], [9.173, 2.643, 7.246], [9.364, 9.638, 8.427], [7.129, 9.947, 5.322], [11.193, 5.935, 6.309], [6.137, 12.871, 8.802], [9.182, 0.019, 10.742], [0.846, 10.52, 5.128], [3.174, 0.14, 1.764], [6.524, 3.79, 12.409], [7.011, 6.966, 0.242], [7.651, 11.192, 0.321], [9.555, 5.669, 3.002], [4.66, 6.12, 9.802], [11.214, 8.941, 12.22], [10.303, 0.697, 1.32], [4.176, 3.369, 6.658]], "Se": [[10.221, 11.673, 0.272], [0.423, 4.845, 12.508], [4.497, 11.03, 7.151], [0.508, 12.054, 0.173], [11.925, 10.879, 10.604], [3.406, 10.604, 12.328], [6.241, 4.335, 5.294], [6.393, 9.843, 10.041], [7.568, 1.7, 9.652], [5.01, 3.62, 9.111], [7.963, 9.344, 11.746], [5.963, 12.37, 3.708], [0.362, 1.112, 11.498], [9.305, 7.683, 1.347], [0.023, 12.809, 6.025], [10.93, 3.532, 5.378], [4.224, 9.156, 10.598], [7.678, 4.867, 7.025], [6.8, 4.598, 1.483], [8.006, 5.743, 11.534], [0.579, 0.359, 1.804], [8.49, 12.012, 7.607], [10.021, 4.35, 9.073], [11.583, 7.35, 10.154], [4.549, 9.829, 0.781], [9.719, 1.941, 12.422], [5.762, 1.114, 6.738], [1.419, 2.362, 8.146], [6.824, 12.94, 12.058], [3.521, 7.767, 1.496], [3.853, 2.016, 3.503], [12.54, 10.328, 3.154], [2.864, 11.25, 3.661], [6.365, 8.083, 3.579], [3.667, 6.392, 6.592], [11.67, 9.492, 7.153], [8.227, 8.057, 6.754], [3.713, 2.112, 13.338], [0.755, 3.529, 2.666], [11.606, 6.938, 3.935], [11.209, 1.035, 8.774], [3.024, 6.064, 4.353], [0.587, 12.181, 8.217], [0.299, 5.194, 6.701], [3.461, 0.159, 10.241], [9.708, 12.566, 4.351], [0.151, 8.417, 13.288], [10.801, 4.116, 1.287], [2.038, 6.22, 9.783], [9.081, 10.444, 3.587], [4.384, 5.455, 12.256], [7.789, 1.046, 1.762]]}}, "notes_on_the_results": {"why_null": "Values of r2scan_gap_ev and hse06_gap_ev that aren't known to be sound are left out."}, "run_times": ["the first learned potential's quench at 0.5 K/ps in LAMMPS, 4 melts to a run, 4 runs (400 atoms): 4,198 to 4,885 s each on 4 vCPUs (AMD EPYC, Intel Xeon).", "the second learned potential's quench at 0.5 K/ps in LAMMPS, 16 melts to a run: 6,777 s on 16 vCPUs (AMD EPYC).", "the second learned potential's quench of small cells in LAMMPS, 6 cells to a run: 142 s on 8 vCPUs (AMD EPYC).", "r²SCAN-D3 relaxation of the atoms in the DFT code, 6 cells to a run: 900 s on 16 vCPUs (Intel Xeon).", "HSE06 single point, 6 cells to a run: 174 s on 16 vCPUs (AMD EPYC).", "r²SCAN-D3 single point, 6 cells to a run: 169 s on 16 vCPUs (Intel Xeon)."]}